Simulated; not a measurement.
{"formula": "Ba3Sr2Ti5O15", "space_group": "C2/m", "property": "the electronic and static permittivities, Born charges and optical vibrations at Γ", "method": {"name": "the dielectric response, starting from the crystal as relaxed in r²SCAN+D4", "program": "our DFT code", "run_in": "r²SCAN+D4", "as_run": ["Our DFT code calculated the response to a field by perturbation theory in r²SCAN, and the vibrations at Γ from displacements in r²SCAN+D4, for the relaxed crystal."], "by_quantity": ["birefringence: r²SCAN, of the electrons alone, at long wavelengths; in size", "electronic permittivity: r²SCAN", "refractive index: r²SCAN, of the electrons alone, at long wavelengths"], "in_general": "Perturbation theory gives the electronic permittivity and, except in most magnets, the Born charges. Where it can't take the ground state's functional, another stands in. Harmonic vibrations give the ions' part. Against measurements, r²SCAN's electronic permittivity was typically 5% off (HSE06's 2%), at worst 31% high or 66% low, and the top frequency 3%. Across 120 crystals, r²SCAN's static permittivity was typically 4% off below 20, and 21% above. Our DFT code gives the electrons' response and force constants. A repeat uses VASP. Our own scripts take slopes where runs give only forces or Berry phases, impose symmetry and sum rules, find the modes, and apply Gonze and Lee's formulas.", "caveats": ["The real crystal has Ba and Sr at random. This is an ordered model of it, in a supercell of five formula units, which isn't cubic."]}, "notes": ["Our DFT code calculated the response to a field by perturbation theory in r²SCAN, and the vibrations at Γ from displacements in r²SCAN+D4, for the relaxed crystal."], "caution": "Some of these results are doubtful; see the notes after them.", "values": {"electronic_permittivity": "5.88 (in r²SCAN)", "static_permittivity": null, "refractive_index": "2.425 (in r²SCAN)", "birefringence": "0.003 (in r²SCAN)", "lowest_optical_vibration_at_Γ_in_cm⁻¹": -166, "highest_vibration_at_Γ_without_the_longitudinal_shift_in_cm⁻¹": 776, "highest_vibration_at_Γ_with_the_longitudinal_shift_in_cm⁻¹": 776}, "structure": {"cell": {"a": 16.756, "b": 5.59, "c": 6.847, "beta": 105.8}, "sites": [["Ba", "2a", 0, 0, 0], ["Ba", "4i", 0.4002, 0, 0.6016], ["Sr", "4i", 0.1997, 0, 0.8005], ["Ti", "2c", 0, 0, 0.5], ["Ti", "4i", 0.2011, 0, 0.2999], ["Ti", "4i", 0.3978, 0, 0.0995], ["O", "2b", 0, 0.5, 0], ["O", "4f", 0.25, 0.25, 0.5], ["O", "4i", 0.1006, 0, 0.3996], ["O", "4i", 0.2993, 0, 0.1988], ["O", "8j", 0.0523, 0.2475, 0.7002], ["O", "8j", 0.1533, 0.2504, 0.0971]], "relaxed_in": "r²SCAN+D4", "starting_structure": "a guess, made by putting Sr on some of the Ba sites of a supercell of BaTiO3"}, "notes_on_the_results": {"notes": ["Electronic permittivity ε∞, with the ions held: 5.88 along b, and from 5.87 to 5.89 in the plane of a and c, with a mean of 5.88. Well below the gap and above the vibrations, the mean gives a refractive index of 2.425, and the birefringence is 0.003.", "Born charges in e, as means over directions, with their range over an element's sites: Ba +2.73 to +2.74, Sr +2.54, Ti +7.13 to +7.21, O −3.30 to −3.26.", "The static permittivity is too unsure to count as a result. A vibration at Γ is imaginary, at 166i cm⁻¹, so in r²SCAN+D4 the crystal would distort, unless zero-point motion or heat holds it. The ions' response holds only at a minimum. Moving the atoms along the vibration at 166i cm⁻¹ would lower the space group to Cm. From the electrons and the real vibrations alone, the static permittivity would be 8.34 along b, and from 8.31 to 8.58 in the plane of a and c, with a mean of 8.41.", "Optical vibrations at Γ, without the longitudinal shift, run from 166i to 776 cm⁻¹, and number 72. Other imaginary ones lie at 165i and 164i cm⁻¹. The lowest one's kinetic energy is 57% O and 43% Ti, and the highest one's 97% O. With the field that a long polar wave brings, the polar vibrations reach 775 cm⁻¹ at most, so the highest frequency is still the 776 of one that isn't polar.", "By site, the lowest vibration's kinetic energy is 17% Ti2, 17% Ti3, 13% O6, 12% O5 and 10% O3."], "on_the_method": {"caveats": ["The static permittivity is too unsure to count as a result. A vibration at Γ is imaginary, at 166i cm⁻¹, so in r²SCAN+D4 the crystal would distort, unless zero-point motion or heat holds it.", "Other imaginary ones lie at 165i and 164i cm⁻¹."]}}, "run_times": {"this_calculation": ["Our DFT code, r²SCAN+D4 finite-difference Γ-point phonons with their ground state (25 atoms, 60 k-points): 6.7 min on 16 vCPUs (AMD EPYC).", "Our DFT code, r²SCAN DFPT permittivity and Born charges with their ground state (25 atoms, 60 k-points, further k-points of its own for the field's response): 67 s on 16 vCPUs (AMD EPYC).", "Together these used 2.1 vCPU-hours."]}}